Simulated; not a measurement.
{"formula": "KVPS5", "space_group": "C2/m", "property": "Bader charges", "method": {"name": "r²SCAN+rVV10, with Bader's analysis of the density", "program": "our DFT code", "known_error": "In our tests on over 100 crystals, our DFT code's and VASP's mean charges of an element differed by 0.01 e in the median, and by about 0.3 e at most, in perchlorates, where our DFT code's match a calculation with all the electrons."}, "notes": ["Sites are numbered by element in the order of the structure's list, and are given only where an element's atoms differ by 0.05 e or more.", "A Bader charge is not an oxidation state: in a salt it's usually smaller, and in an alloy it also counts how the atoms share the space.", "Our own script averages the atoms' charges, and gives any maximum of the density on a bond between two like atoms of a non-metal or metalloid to those atoms.", "The remaining notes are on the crystal's structure and ground state.", "r²SCAN+rVV10 can choose the wrong magnetic order, or give one to a crystal that really has none."], "caution": "The crystal's structure or ground state is in some doubt; see the notes after the results.", "structure": {"cell": {"a": 17.452, "b": 6.872, "c": 6.353, "beta": 98.47}, "sites": [["K", "4i", 0.2339, 0, 0.235], ["V", "4g", 0, 0.2116, 0], ["P", "4i", 0.3666, 0, 0.7901], ["S", "4i", 0.0627, 0, 0.8228], ["S", "4i", 0.2512, 0, 0.7432], ["S", "4i", 0.4176, 0, 0.106], ["S", "8j", 0.0851, 0.2603, 0.3295]], "relaxed_in": "r²SCAN+rVV10", "starting_structure": "a guess, made by putting other elements into another crystal's structure, and relaxing or resizing it with learned potentials"}, "values": {"mean_charges_e": {"K": 0.84, "V": 1.59, "P": 1.68, "S": -0.82}, "charges_of_unlike_sites_e": {"S1": -0.72, "S2": -1.0, "S3": -0.83, "S4": -0.78}, "mean_basin_volumes_Å3": {"K": 21.7, "V": 9.2, "P": 10.0, "S": 29.5}}, "ground_state": {"method": "r²SCAN+rVV10", "program": "our DFT code", "energy_above_hull_meV_per_atom": 0, "magnetic_order": "ferromagnetic", "kind_of_order_is_decided_in_this_method": false}, "notes_on_the_results": {"notes": ["The remaining notes are on the crystal's structure and ground state.", "The magnetic order is undecided, since the lowest states are too close to rank with confidence.", "Calculated moments can open a gap as narrow as this crystal's in one that is really a metal, as r²SCAN's do in TaSe₂, though a real gap may also be wider."]}, "run_times": {"this_property": ["Our DFT code, r²SCAN+rVV10 single point with Bader charges (16 atoms, 120 k-points, spin-polarised): 87 s on 16 vCPUs (Intel Xeon)."]}}